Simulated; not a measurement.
{"formula": "Mg3Ga2Cr12Se24", "space_group": "I-4m2", "property": "magnetic ground state among collinear orders", "method": {"name": "r²SCAN", "program": "dft", "known_error": "On insulators without a U in our tests, it told rightly whether a magnet has a net moment or is an antiferromagnet in 124 of 135, missed measured ordered moments by 0.4 μB on average, and gave an order to 9 of 22 that really have none. Its competing phases and elements may have used any of our builds. Put on one zero, their energies agreed within 0.13 meV per atom in nine of ten, but about one magnetic run in fifty ended in another state."}, "notes": ["The moments are spins alone, and a site's is that within a sphere whose radius is about 0.4 of its atom's shortest bond.", "A label such as Cr1 counts that element's sites, in the structure's order."], "caution": "Some of these results are doubtful; see the notes after them.", "structure": {"cell": {"a": 7.51, "c": 31.829}, "sites": [["Mg", "2a", 0, 0, 0], ["Mg", "4f", 0, 0.5, 0.084], ["Ga", "4e", 0, 0, 0.3301], ["Cr", "8i", 0.2353, 0, 0.7919], ["Cr", "8i", 0.248, 0, 0.1287], ["Cr", "8i", 0.2483, 0, 0.4574], ["Se", "8i", 0.2239, 0, 0.8703], ["Se", "8i", 0.2278, 0, 0.5372], ["Se", "8i", 0.2325, 0, 0.2068], ["Se", "8i", 0.265, 0, 0.376], ["Se", "8i", 0.2704, 0, 0.7115], ["Se", "8i", 0.2747, 0, 0.0476]], "relaxed_in": "r²SCAN", "starting_structure": "a guess, made by putting other elements into another crystal's structure, and relaxing or resizing it with learned potentials"}, "values": {"magnetic_order": "ferromagnetic", "kind_of_order_is_decided_in_this_method": true, "net_moment_μB_per_formula_unit": 36.0, "magnetisation_T": 0.47, "site_moments_μB": {"Cr1": 2.92, "Cr2": 2.92, "Cr3": 2.94, "Se1": -0.1, "Se2": -0.1, "Se3": -0.15, "Se4": -0.08, "Se5": -0.06, "Se6": -0.08}, "list_of_orders": [{"order": "parallel spins", "energy_meV_per_magnetic_atom": 0}, {"order": "spins opposed in none of the Cr1–Cr1 pairs at 3.53 Å, none of the Cr3–Cr3 pairs at 3.78 Å, none of the Cr2–Cr3 pairs at 3.83 Å and all of the Cr1–Cr1 pairs at 3.87 Å", "energy_meV_per_magnetic_atom": 1.6}, {"order": "spins opposed in none of the Cr1–Cr1 pairs at 3.53 Å, none of the Cr3–Cr3 pairs at 3.78 Å, half of the Cr2–Cr3 pairs at 3.83 Å and all of the Cr1–Cr1 pairs at 3.87 Å", "energy_meV_per_magnetic_atom": 4.7}, {"order": "spins opposed in all of the Cr1–Cr1 pairs at 3.53 Å, 1/3 of the Cr3–Cr3 pairs at 3.78 Å, none of the Cr2–Cr3 pairs at 3.83 Å and none of the Cr1–Cr1 pairs at 3.87 Å", "energy_meV_per_magnetic_atom": 29}]}, "ground_state": {"method": "r²SCAN", "program": "dft", "energy_above_hull_meV_per_atom": 2}, "notes_on_the_results": {"notes": ["By their coarse meshes of k-points, the list's energies can be several meV off.", "This is the lowest state found from 35 collinear starts. The list's distances and energies, per Cr, are from rougher runs with fewer k-points, on the structure relaxed from parallel spins. With the full k-points, and relaxed only where that promised a gain, the best other state lies 1.6 meV per Cr higher. The best other state turns over less often than the simplest orders do, as with two layers up and two down, or unevenly, as with one spin in four. Against parallel spins, the lowest of the simplest lies at +5.6 meV per Cr with the full k-points. The gap depends on the magnetic order: on the k-points of the final runs in r²SCAN, an order with opposed spins at +1.6 meV per Cr has a gap about 0.3 eV wider than the given order's. The list leaves out further states, from +6.1 up.", "Without a U, the gap in r²SCAN of a compound with moments on an open d shell can be several times too narrow."]}}